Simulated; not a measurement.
{"material": "Pmn2₁ Cu₂CdSiSe₄(010) on Fm-3m Mg₂Si(111)", "family": "junctions of semiconductors and insulators", "design": {"substrate": "Mg2Si", "film": "Cu2CdSiSe4", "fit": 1}, "method": "One abrupt interface between two stoichiometric slabs in vacuum, at 0 K, with the film strained to the substrate. Indices are on the axes of each space group's standard setting. Each crystal was relaxed beforehand in r²SCAN+rVV10 in VASP. The learned potential PET-MAD ranked its faces and endings, and with D3 chose the arrangement, and but for magnetic metals and some other magnets set the film's thinning and inner displacements and each slab's far face, which DFT holds as they are. r²SCAN+rVV10 in our DFT code (PAW, 480 eV, dipole correction) relaxed up to 6 Å on each side of the interface, and the same atoms of each slab alone, for up to three pairs of endings. The values are those of the pair with the highest work of separation less the cost of its two cuts, which is the potential's less what the bare slabs gain in DFT. Band edges are those of the unstrained bulk crystals in HSE06, plus any spin–orbit shift from r²SCAN in VASP, lined up by the atoms' potentials in each slab's middle, and followed to the interface along any field there.", "check_against_measurements": {"summary": "The valence offsets were compared with published measurements on 103 pairs, whatever face was measured, and the conduction offsets on 40, many of them derived from measured gaps. They were 0.91 and 0.93 eV off (root mean square). Half of the valence offsets were within 0.38 eV, but 19 missed by over 1 eV, and the worst by 3.9 eV. Sorted afterwards, those with a face that is said to be made neutral by a partly filled plane, or with a warning of a field, did no better than predicting no change, and those with a gap of over 6 eV were about 1.2 eV off. The work and the dipole are unchecked. About a fifth of the library was added after this comparison: most of its magnets, ordered alloys and semimetals, every crystal of over 24 atoms, and those with Pr, Nd or a noble gas.", "properties": {"valence offset": {"bar": "missed, with a mean error in a change of 0.92 eV, against a bar of 0.35 and 1.76 for predicting no change", "least_change_taken_as_resolved": "0.95 eV"}, "conduction offset": {"bar": "missed, with a mean error in a change of 0.70 eV, against a bar of 0.35 and 1.42 for predicting no change", "least_change_taken_as_resolved": "0.95 eV"}}}, "known_limit": "Our DFT code often warns that a k-mesh, which is shifted off Γ, lacks the crystal's symmetry. For 107 bulk crystals with that warning, the HSE06 gaps were within 0.1 eV of VASP's. Its effect on the slabs is untested.", "warnings": ["Nothing tests how far the two crystals would react in time, or whether this interface could be grown. Other faces, endings or oxygen contents can give very different values."], "caution": "Some of these results are doubtful; see the notes after them.", "substrate": {"formula": "Mg2Si", "space_group": "Fm-3m", "lattice_lengths_A": [6.322, 6.322, 6.322], "face": "(111)", "cells_in_the_ending": 1, "outer_planes_before_relaxing": "Mg, Si at 0.9 Å, Mg at 1.8 Å", "on_the_relaxed_bare_face": "each element's outermost atom lies at a depth of 0.0 Å for Mg and 0.7 Å for Si", "hse06_gap_eV": 0.54, "r2scan_rvv10_gap_without_spin_orbit_coupling_eV": 0.4, "spin_orbit_coupling_included": false, "bare_ionisation_energy_eV": 3.42, "bare_electron_affinity_eV": 2.88}, "film": {"formula": "Cu2CdSiSe4", "space_group": "Pmn2_1", "lattice_lengths_A": [7.989, 6.775, 6.556], "face": "(010)", "cells_in_the_ending": 1, "outer_planes_before_relaxing": "Cu₂Se₂, SiSe at 1.0 Å, CdSe at 1.3 Å", "on_the_relaxed_bare_face": "each element's outermost atom lies at a depth of 0.0 Å for Se, 0.8 Å for Cu, 1.2 Å for Si and 1.4 Å for Cd", "note": "The lattice lengths are the unstrained crystal's, and the bare levels the strained film's.", "hse06_gap_eV": 1.57, "r2scan_rvv10_gap_without_spin_orbit_coupling_eV": 0.8, "spin_orbit_coupling_included": true, "bare_ionisation_energy_eV": 5.57, "bare_electron_affinity_eV": 3.99}, "fit": "2 cells of Cu₂CdSiSe₄(010) on 6 of Mg₂Si(111), with [100] along [1-21], in 103.8 Å² and 254 atoms; the film is strained by +2.3% and −3.1% in the plane and +0.9% along its normal", "values": {"valence_offset_eV": -1.38, "conduction_offset_eV": -0.34, "work_of_separation_J_per_m2": 0.7, "shortest_distance_across_A": 2.19, "interface_dipole_eV": 0.77, "alignment": "staggered (type II), with the lower conduction edge in Cu₂CdSiSe₄ and the higher valence edge in Mg₂Si"}, "standard_errors": {"valence_offset_eV": 0.2, "conduction_offset_eV": 0.2, "interface_dipole_eV": 0.2}, "definitions": {"valence_offset_eV": "The film's valence edge less the substrate's.", "conduction_offset_eV": "The film's conduction edge less the substrate's.", "work_of_separation_J_per_m2": "The energy to part the interface into two relaxed slabs, with the film still strained.", "shortest_distance_across_A": "The shortest distance between an atom of the substrate and one of the film.", "interface_dipole_eV": "How far joining raises the film's levels against the substrate's, from where a common vacuum level puts them.", "standard_errors": "Rough allowances for tied endings, a field in a slab, charge in r²SCAN's bands or a semimetal's gap on the k-mesh. They aren't statistical, and leave out the method's own error."}, "search": ["the learned potential PET-MAD, with D3's dispersion, relaxed 32 placings, and has a work of separation of 0.85 J/m² for this one", "Mg₂Si ends, before relaxing and in one cell of its face, in Mg, Si at 0.9 Å, Mg at 1.8 Å", "Cu₂CdSiSe₄ ends, before relaxing and in one cell of its face, in Cu₂Se₂, SiSe at 1.0 Å, CdSe at 1.3 Å"], "other_endings": [], "bonding": "shortest distance across 2.19 Å (Cu–Si, the film's atom first); contacts within 1.17 times their covalent radii and 0.7 Å of both atoms' shortest: Cu–Si 1.9 per nm² at 2.19–2.21 Å, Se–Mg 3.9 per nm² at 2.66–2.74 Å, Cu–Mg 1.9 per nm² at 2.85–2.88 Å", "structure": {"cell_A": [[0.0, 7.743, 0.0], [-13.411, 0.0, 0.0], [0.0, 0.0, 64.8]], "symbols": "Mg Si Mg Mg Si Mg Mg Si Mg Mg Si Mg Mg Si Mg Mg Si Mg Mg Si Mg Mg Si Mg Mg Si Mg Mg Si Mg Mg Si Mg Mg Si Mg Mg Si Mg Mg Si Mg Mg Si Mg Mg Si Mg Mg Si Mg Mg Si Mg Mg Si Mg Mg Si Mg Mg Si Mg Mg Si Mg Mg Si Mg Mg Si Mg Mg Si Mg Mg Si Mg Mg Si Mg Mg Si Mg Mg Si Mg Mg Si Mg Mg Si Mg Mg Si Mg Mg Si Mg Mg Si Mg Mg Si Mg Mg Si Mg Mg Si Mg Mg Si Mg Mg Si Mg Mg Si Mg Mg Si Mg Mg Si Mg Se Se Cu Cu Se Si Cd Se Se Cd Si Se Cu Cu Se Se Se Se Cu Cu Se Si Cd Se Se Cd Si Se Cu Cu Se Se Se Se Cu Cu Se Si Cd Se Se Cd Si Se Cu Cu Se Se Se Se Cu Cu Se Si Cd Se Se Cd Si Se Cu Cu Se Se Se Se Cu Cu Se Si Cd Se Se Cd Si Se Cu Cu Se Se Se Se Cu Cu Se Si Cd Se Se Cd Si Se Cu Cu Se Se Se Se Cu Cu Se Si Cd Se Se Cd Si Se Cu Cu Se Se Se Se Cu Cu Se Si Cd Se Se Cd Si Se Cu Cu Se Se", "substrate_atoms": 126, "positions_from_the_learned_potential_A": [[-8.94, 2.58, 6.88], [-8.94, 0.0, 7.56], [-6.7, 1.29, 8.55], [-8.94, 0.0, 10.33], [-6.7, 1.29, 11.26], [-8.94, 2.58, 12.16], [-6.71, 1.29, 13.98], [-8.94, 2.58, 14.89], [-8.94, 7.74, 15.81], [-8.94, 2.58, 17.63], [-8.94, 7.74, 18.54], [-6.71, 1.29, 19.46], [-8.94, 7.74, 21.28], [-6.71, 1.29, 22.19], [-8.94, 2.58, 23.11], [-6.71, 1.29, 24.93], [-8.94, 2.58, 25.82], [-8.94, 0.0, 26.79], [-8.9, 2.59, 28.58], [-8.96, 0.01, 29.5], [-6.8, 1.4, 30.42], [-11.18, 6.45, 6.88], [-11.18, 3.87, 7.56], [-8.94, 5.16, 8.55], [-11.17, 3.87, 10.33], [-8.94, 5.16, 11.26], [-11.18, 6.45, 12.16], [-8.94, 5.16, 13.98], [-11.18, 6.45, 14.89], [-11.18, 3.87, 15.81], [-11.18, 6.45, 17.63], [-11.18, 3.87, 18.54], [-8.94, 5.16, 19.46], [-11.18, 3.87, 21.28], [-8.94, 5.16, 22.19], [-11.18, 6.45, 23.11], [-8.94, 5.16, 24.93], [-11.17, 6.44, 25.81], [-11.17, 3.87, 26.72], [-11.17, 6.48, 28.57], [-11.19, 3.88, 29.43], [-8.83, 5.21, 30.47], [-4.47, 2.58, 6.88], [-4.47, 0.0, 7.56], [-2.23, 1.29, 8.55], [-4.47, 0.0, 10.33], [-2.23, 1.29, 11.26], [-4.47, 2.58, 12.16], [-2.24, 1.29, 13.98], [-4.47, 2.58, 14.89], [-4.47, 7.74, 15.81], [-4.47, 2.58, 17.63], [-4.47, 7.74, 18.54], [-2.24, 1.29, 19.46], [-4.47, 7.74, 21.28], [-2.24, 1.29, 22.19], [-4.47, 2.58, 23.11], [-2.24, 1.29, 24.93], [-4.47, 2.56, 25.81], [-4.48, 7.74, 26.76], [-4.46, 2.62, 28.57], [-4.48, 7.73, 29.58], [-2.17, 1.38, 30.48], [-6.71, 6.45, 6.88], [-6.71, 3.87, 7.56], [-4.47, 5.16, 8.55], [-6.7, 3.87, 10.33], [-4.47, 5.16, 11.26], [-6.71, 6.45, 12.16], [-4.47, 5.16, 13.98], [-6.71, 6.45, 14.89], [-6.71, 3.87, 15.81], [-6.71, 6.45, 17.63], [-6.71, 3.87, 18.54], [-4.47, 5.16, 19.46], [-6.71, 3.87, 21.28], [-4.47, 5.16, 22.19], [-6.71, 6.45, 23.11], [-4.47, 5.16, 24.93], [-6.7, 6.46, 25.84], [-6.69, 3.87, 26.76], [-6.72, 6.43, 28.61], [-6.67, 3.88, 29.41], [-4.45, 4.99, 30.59], [-13.41, 2.58, 6.88], [-13.41, 0.0, 7.56], [-11.17, 1.29, 8.55], [-13.41, 0.0, 10.33], [-11.17, 1.29, 11.26], [-0.0, 2.58, 12.16], [-11.18, 1.29, 13.98], [0.0, 2.58, 14.89], [0.0, 0.0, 15.81], [0.0, 2.58, 17.63], [0.0, 0.0, 18.54], [-11.18, 1.29, 19.46], [0.0, 0.0, 21.28], [-11.18, 1.29, 22.19], [0.0, 2.58, 23.11], [-11.18, 1.29, 24.93], [-13.41, 2.58, 25.81], [-13.41, 7.73, 26.77], [-0.07, 2.54, 28.55], [-0.0, 7.73, 29.45], [-11.21, 1.24, 30.32], [-2.23, 6.45, 6.88], [-2.23, 3.87, 7.56], [-13.41, 5.16, 8.55], [-2.23, 3.87, 10.33], [-13.41, 5.16, 11.26], [-2.24, 6.45, 12.16], [-0.0, 5.16, 13.98], [-2.24, 6.45, 14.89], [-2.24, 3.87, 15.81], [-2.24, 6.45, 17.63], [-2.24, 3.87, 18.54], [-0.0, 5.16, 19.46], [-2.24, 3.87, 21.28], [0.0, 5.16, 22.19], [-2.24, 6.45, 23.11], [0.0, 5.16, 24.93], [-2.25, 6.47, 25.83], [-2.25, 3.88, 26.76], [-2.24, 6.44, 28.61], [-2.25, 3.88, 29.43], [-0.07, 5.18, 30.35], [-10.73, 5.71, 57.92], [-10.73, 1.53, 57.92], [-8.58, 5.6, 57.07], [-8.57, 1.63, 57.08], [-7.16, 7.49, 57.1], [-11.55, 7.49, 56.76], [-11.5, 3.62, 56.5], [-7.51, 3.62, 56.42], [-10.93, 7.49, 54.54], [-8.24, 7.49, 54.61], [-8.21, 3.62, 54.25], [-10.5, 3.62, 54.06], [-4.94, 5.57, 53.29], [-4.94, 1.67, 53.29], [-7.34, 5.4, 53.15], [-7.34, 1.84, 53.15], [-10.7, 5.71, 51.06], [-10.7, 1.53, 51.06], [-8.3, 5.55, 50.91], [-8.3, 1.7, 50.91], [-7.15, 7.49, 50.09], [-11.56, 7.49, 49.9], [-11.58, 3.62, 49.69], [-7.55, 3.62, 49.67], [-10.9, 7.49, 47.7], [-8.23, 7.49, 47.68], [-8.21, 3.62, 47.47], [-10.5, 3.62, 47.28], [-4.94, 5.57, 46.46], [-4.94, 1.67, 46.46], [-7.34, 5.4, 46.31], [-7.34, 1.84, 46.31], [-10.7, 5.71, 44.22], [-10.7, 1.53, 44.22], [-8.3, 5.55, 44.08], [-8.3, 1.7, 44.08], [-7.15, 7.49, 43.26], [-11.56, 7.49, 43.07], [-11.58, 3.62, 42.86], [-7.55, 3.62, 42.84], [-10.9, 7.49, 40.87], [-8.23, 7.49, 40.85], [-8.21, 3.62, 40.64], [-10.5, 3.62, 40.45], [-4.94, 5.57, 39.62], [-4.94, 1.67, 39.63], [-7.34, 5.4, 39.48], [-7.34, 1.84, 39.48], [-10.7, 5.71, 37.39], [-10.7, 1.53, 37.39], [-8.32, 5.54, 37.27], [-8.31, 1.78, 37.27], [-7.15, 7.52, 36.54], [-11.54, 7.49, 36.24], [-11.77, 3.63, 36.15], [-7.49, 3.66, 36.06], [-10.94, 7.47, 34.03], [-8.33, 7.36, 34.22], [-8.12, 3.6, 33.88], [-10.4, 3.17, 33.78], [-4.53, 7.69, 31.79], [-4.77, 1.84, 33.48], [-7.4, 5.4, 32.72], [-7.12, 1.71, 33.01], [-4.03, 5.71, 57.92], [-4.03, 1.53, 57.92], [-1.87, 5.6, 57.07], [-1.86, 1.63, 57.08], [-0.45, 7.49, 57.1], [-4.84, 7.49, 56.76], [-4.79, 3.62, 56.5], [-0.8, 3.62, 56.42], [-4.22, 7.49, 54.54], [-1.53, 7.49, 54.61], [-1.51, 3.62, 54.25], [-3.8, 3.62, 54.06], [-11.65, 5.57, 53.29], [-11.65, 1.67, 53.29], [-0.64, 5.4, 53.15], [-0.64, 1.84, 53.15], [-3.99, 5.71, 51.06], [-3.99, 1.53, 51.06], [-1.59, 5.55, 50.91], [-1.59, 1.7, 50.91], [-0.45, 7.49, 50.09], [-4.85, 7.49, 49.9], [-4.88, 3.62, 49.69], [-0.84, 3.62, 49.67], [-4.19, 7.49, 47.7], [-1.52, 7.49, 47.68], [-1.5, 3.62, 47.47], [-3.8, 3.62, 47.28], [-11.65, 5.57, 46.46], [-11.65, 1.67, 46.46], [-0.64, 5.4, 46.31], [-0.64, 1.84, 46.31], [-3.99, 5.71, 44.22], [-3.99, 1.53, 44.22], [-1.59, 5.55, 44.08], [-1.59, 1.7, 44.08], [-0.45, 7.49, 43.26], [-4.85, 7.49, 43.07], [-4.88, 3.62, 42.86], [-0.84, 3.62, 42.84], [-4.19, 7.49, 40.87], [-1.52, 7.49, 40.85], [-1.5, 3.62, 40.64], [-3.8, 3.62, 40.45], [-11.65, 5.57, 39.62], [-11.65, 1.67, 39.63], [-0.64, 5.4, 39.48], [-0.64, 1.84, 39.48], [-3.99, 5.71, 37.39], [-3.99, 1.53, 37.39], [-1.6, 5.48, 37.27], [-1.61, 1.63, 37.29], [-0.41, 7.44, 36.52], [-4.88, 7.5, 36.3], [-4.81, 3.63, 35.9], [-1.01, 3.55, 35.98], [-4.05, 7.42, 34.1], [-1.4, 7.6, 34.14], [-1.53, 3.6, 33.73], [-3.78, 3.93, 33.36], [-11.52, 5.23, 33.63], [-11.03, 3.73, 31.63], [-0.39, 5.41, 32.93], [-0.64, 1.84, 32.62]], "relaxed_positions_A": [[-8.94, 2.58, 6.88], [-8.94, 0.0, 7.56], [-6.7, 1.29, 8.55], [-8.94, 0.0, 10.33], [-6.7, 1.29, 11.26], [-8.94, 2.58, 12.16], [-6.71, 1.29, 13.98], [-8.94, 2.58, 14.89], [-8.94, 7.74, 15.81], [-8.94, 2.58, 17.63], [-8.94, 7.74, 18.54], [-6.71, 1.29, 19.46], [-8.94, 7.74, 21.28], [-6.71, 1.29, 22.19], [-8.94, 2.58, 23.11], [-6.71, 1.29, 24.93], [-8.95, 2.58, 25.84], [-8.95, 0.0, 26.79], [-8.89, 2.58, 28.58], [-8.95, 0.01, 29.53], [-6.79, 1.39, 30.4], [-11.18, 6.45, 6.88], [-11.18, 3.87, 7.56], [-8.94, 5.16, 8.55], [-11.17, 3.87, 10.33], [-8.94, 5.16, 11.26], [-11.18, 6.45, 12.16], [-8.94, 5.16, 13.98], [-11.18, 6.45, 14.89], [-11.18, 3.87, 15.81], [-11.18, 6.45, 17.63], [-11.18, 3.87, 18.54], [-8.94, 5.16, 19.46], [-11.18, 3.87, 21.28], [-8.94, 5.16, 22.19], [-11.18, 6.45, 23.11], [-8.94, 5.16, 24.93], [-11.17, 6.44, 25.84], [-11.17, 3.87, 26.71], [-11.16, 6.49, 28.58], [-11.18, 3.88, 29.46], [-8.84, 5.19, 30.45], [-4.47, 2.58, 6.88], [-4.47, 0.0, 7.56], [-2.23, 1.29, 8.55], [-4.47, 0.0, 10.33], [-2.23, 1.29, 11.26], [-4.47, 2.58, 12.16], [-2.24, 1.29, 13.98], [-4.47, 2.58, 14.89], [-4.47, 7.74, 15.81], [-4.47, 2.58, 17.63], [-4.47, 7.74, 18.54], [-2.24, 1.29, 19.46], [-4.47, 7.74, 21.28], [-2.24, 1.29, 22.19], [-4.47, 2.58, 23.11], [-2.24, 1.29, 24.93], [-4.46, 2.56, 25.84], [-4.47, 7.74, 26.74], [-4.46, 2.63, 28.58], [-4.47, 7.75, 29.63], [-2.16, 1.38, 30.49], [-6.71, 6.45, 6.88], [-6.71, 3.87, 7.56], [-4.47, 5.16, 8.55], [-6.7, 3.87, 10.33], [-4.47, 5.16, 11.26], [-6.71, 6.45, 12.16], [-4.47, 5.16, 13.98], [-6.71, 6.45, 14.89], [-6.71, 3.87, 15.81], [-6.71, 6.45, 17.63], [-6.71, 3.87, 18.54], [-4.47, 5.16, 19.46], [-6.71, 3.87, 21.28], [-4.47, 5.16, 22.19], [-6.71, 6.45, 23.11], [-4.47, 5.16, 24.93], [-6.7, 6.47, 25.86], [-6.69, 3.87, 26.75], [-6.73, 6.44, 28.61], [-6.67, 3.88, 29.43], [-4.47, 5.04, 30.47], [-13.41, 2.58, 6.88], [-13.41, 0.0, 7.56], [-11.17, 1.29, 8.55], [-13.41, 0.0, 10.33], [-11.17, 1.29, 11.26], [0.0, 2.58, 12.16], [-11.18, 1.29, 13.98], [0.0, 2.58, 14.89], [0.0, 0.0, 15.81], [0.0, 2.58, 17.63], [0.0, 0.0, 18.54], [-11.18, 1.29, 19.46], [0.0, 0.0, 21.28], [-11.18, 1.29, 22.19], [0.0, 2.58, 23.11], [-11.18, 1.29, 24.93], [-13.41, 2.59, 25.84], [-13.4, 7.73, 26.77], [-0.07, 2.55, 28.56], [0.01, 7.73, 29.49], [-11.19, 1.23, 30.32], [-2.23, 6.45, 6.88], [-2.23, 3.87, 7.56], [-13.41, 5.16, 8.55], [-2.23, 3.87, 10.33], [-13.41, 5.16, 11.26], [-2.24, 6.45, 12.16], [0.0, 5.16, 13.98], [-2.24, 6.45, 14.89], [-2.24, 3.87, 15.81], [-2.24, 6.45, 17.63], [-2.24, 3.87, 18.54], [0.0, 5.16, 19.46], [-2.24, 3.87, 21.28], [0.0, 5.16, 22.19], [-2.24, 6.45, 23.11], [0.0, 5.16, 24.93], [-2.25, 6.47, 25.86], [-2.25, 3.88, 26.77], [-2.21, 6.45, 28.62], [-2.25, 3.88, 29.47], [-0.06, 5.17, 30.35], [-10.73, 5.7, 57.99], [-10.73, 1.52, 57.99], [-8.58, 5.59, 57.14], [-8.57, 1.62, 57.15], [-7.16, 7.48, 57.17], [-11.55, 7.48, 56.84], [-11.5, 3.61, 56.57], [-7.51, 3.6, 56.49], [-10.93, 7.48, 54.61], [-8.24, 7.48, 54.68], [-8.21, 3.61, 54.32], [-10.5, 3.61, 54.13], [-4.95, 5.56, 53.36], [-4.94, 1.66, 53.37], [-7.35, 5.39, 53.22], [-7.34, 1.83, 53.22], [-10.7, 5.7, 51.13], [-10.7, 1.52, 51.13], [-8.3, 5.53, 50.98], [-8.3, 1.69, 50.98], [-7.15, 7.48, 50.16], [-11.56, 7.48, 49.98], [-11.59, 3.61, 49.76], [-7.55, 3.61, 49.74], [-10.9, 7.48, 47.78], [-8.23, 7.48, 47.75], [-8.21, 3.61, 47.54], [-10.51, 3.61, 47.35], [-4.95, 5.56, 46.53], [-4.94, 1.66, 46.53], [-7.35, 5.39, 46.38], [-7.34, 1.83, 46.38], [-10.7, 5.7, 44.29], [-10.7, 1.52, 44.29], [-8.3, 5.53, 44.15], [-8.3, 1.69, 44.15], [-7.15, 7.48, 43.33], [-11.56, 7.48, 43.14], [-11.59, 3.61, 42.93], [-7.55, 3.61, 42.91], [-10.9, 7.48, 40.94], [-8.23, 7.48, 40.92], [-8.21, 3.61, 40.71], [-10.51, 3.61, 40.52], [-4.95, 5.56, 39.69], [-4.94, 1.66, 39.7], [-7.35, 5.39, 39.55], [-7.34, 1.83, 39.55], [-10.7, 5.7, 37.46], [-10.7, 1.52, 37.46], [-8.32, 5.54, 37.33], [-8.31, 1.74, 37.32], [-7.16, 7.51, 36.56], [-11.54, 7.48, 36.3], [-11.73, 3.62, 36.16], [-7.49, 3.65, 36.14], [-10.95, 7.48, 34.1], [-8.33, 7.38, 34.2], [-8.11, 3.64, 33.94], [-10.39, 3.21, 33.82], [-4.6, 7.65, 31.83], [-4.81, 1.79, 33.5], [-7.38, 5.41, 32.76], [-7.15, 1.75, 33.03], [-4.03, 5.7, 57.99], [-4.03, 1.52, 57.99], [-1.87, 5.59, 57.14], [-1.87, 1.62, 57.15], [-0.45, 7.48, 57.17], [-4.84, 7.48, 56.84], [-4.79, 3.61, 56.57], [-0.8, 3.6, 56.49], [-4.22, 7.48, 54.61], [-1.53, 7.48, 54.68], [-1.51, 3.61, 54.32], [-3.8, 3.61, 54.13], [-11.65, 5.56, 53.36], [-11.65, 1.66, 53.37], [-0.64, 5.39, 53.22], [-0.64, 1.83, 53.22], [-3.99, 5.7, 51.13], [-3.99, 1.52, 51.13], [-1.6, 5.53, 50.98], [-1.59, 1.69, 50.98], [-0.45, 7.48, 50.16], [-4.85, 7.48, 49.98], [-4.88, 3.61, 49.76], [-0.85, 3.61, 49.74], [-4.19, 7.48, 47.78], [-1.52, 7.48, 47.75], [-1.5, 3.61, 47.54], [-3.8, 3.61, 47.35], [-11.65, 5.56, 46.53], [-11.65, 1.66, 46.53], [-0.64, 5.39, 46.38], [-0.64, 1.83, 46.38], [-3.99, 5.7, 44.29], [-3.99, 1.52, 44.29], [-1.6, 5.53, 44.15], [-1.59, 1.69, 44.15], [-0.45, 7.48, 43.33], [-4.85, 7.48, 43.14], [-4.88, 3.61, 42.93], [-0.85, 3.61, 42.91], [-4.19, 7.48, 40.94], [-1.52, 7.48, 40.92], [-1.5, 3.61, 40.71], [-3.8, 3.61, 40.52], [-11.65, 5.56, 39.69], [-11.65, 1.66, 39.7], [-0.64, 5.39, 39.55], [-0.64, 1.83, 39.55], [-3.99, 5.7, 37.46], [-3.99, 1.52, 37.46], [-1.6, 5.49, 37.33], [-1.61, 1.64, 37.34], [-0.42, 7.44, 36.57], [-4.88, 7.48, 36.34], [-4.81, 3.62, 35.97], [-0.96, 3.55, 36.07], [-4.07, 7.37, 34.15], [-1.42, 7.58, 34.16], [-1.51, 3.55, 33.82], [-3.77, 3.86, 33.49], [-11.57, 5.24, 33.65], [-11.02, 3.75, 31.65], [-0.44, 5.4, 32.96], [-0.61, 1.82, 32.68]], "largest_force_eV_per_A": 0.018}, "notes_on_the_results": {"warnings": ["In r²SCAN's narrower gaps the two crystals' bands overlap, so charge that passes between them may make the offsets too small.", "The joined cell has rearranged, moving an atom of Cu in Cu₂CdSiSe₄ by 2.5 Å, and another search could end elsewhere.", "The crystals have begun to react or mix, and the values include that. These atoms have lost at least half of their shortest bonds to their own crystal, and are bonded to the other: 2 Cu of Cu₂CdSiSe₄ (from Se to Si) and 2 Se of Cu₂CdSiSe₄ (from Cu to Mg)."]}, "run_times": ["structure search with the learned potential PET-MAD and D3 (254 atoms): 319 s on 16 vCPUs (Intel Xeon).", "r²SCAN+rVV10 potentials and edges of a bulk crystal in our DFT code, 2 runs (3 to 16 atoms): 5 to 9 s each on 16 vCPUs (AMD EPYC).", "HSE06 band edges of a bulk crystal in our DFT code, 2 runs (3 to 16 atoms): 7 to 16 s each on 16 vCPUs (AMD EPYC).", "r²SCAN+rVV10 relaxation of a slab in our DFT code, 3 runs (126 to 254 atoms): 80 to 1,425 s each on 16 vCPUs (AMD EPYC).", "r²SCAN+rVV10 single point of a slab in our DFT code, 3 runs (126 to 254 atoms): 125 to 1,071 s each on 16 vCPUs (AMD EPYC, Intel Xeon)."]}